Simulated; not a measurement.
{"material": "amorphous Ge₁₃Ga₉Te₇₈", "family": "chalcogenide glasses", "design": {"Ge": 13, "As": 0, "Sb": 0, "Si": 0, "Ga": 9, "chalcogens": {"Te": 100}}, "nominal_atomic_percent": {"Ge": 13, "Ga": 9, "Te": 78.0}, "method": "One small cell of this glass, which a learned potential quenched from the melt. r²SCAN-D3 in the DFT code relaxed the atoms without spin, in a cell whose volume the potential had set, and HSE06 was run on the result. A gap lies between a cell's highest filled and lowest empty levels at Γ. The gap without tail states leaves about four orbitals per hundred atoms out of each band. The formation energy is from the elements' crystals, with no correction. The quench is many orders of magnitude faster than any real melt's, and the glass has no hydrogen or pores, so a deposited film may be denser or lighter. This composition may crystallise or unmix when it is really melted. In tests r²SCAN-D3 lowered the potential's resting cells by 20 to 75 meV/atom, so the potential's structures are approximate.", "check_against_measurements": "None of these values has been checked against measurements.", "atoms_in_the_cell": {"Ga": 8, "Ge": 10, "Te": 63}, "shows_crystalline_order": false, "formation_energy_ev_per_atom": -0.018, "r2scan_gap_ev": 0.611, "r2scan_gap_without_tail_states_ev": 1.004, "hse06_gap_ev": 0.874, "hse06_gap_without_tail_states_ev": 1.349, "relaxation": {"converged": true, "steps": 39, "energy_change_ev": -4.254, "largest_force_left_ev_per_angstrom": 0.045}, "structure_from_the_learned_potential": {"cubic_cell_side_angstrom": 14.202, "positions_angstrom": {"Ga": [[11.444, 4.797, 10.331], [2.472, 1.255, 11.85], [12.341, 5.685, 1.828], [10.131, 8.592, 0.437], [4.298, 8.953, 13.224], [6.958, 1.504, 4.118], [0.277, 3.609, 11.258], [6.386, 3.241, 0.268]], "Ge": [[3.319, 5.11, 13.461], [7.858, 9.571, 0.358], [8.905, 12.981, 5.129], [8.897, 1.465, 2.533], [0.698, 12.553, 9.614], [1.914, 12.288, 5.816], [9.368, 9.301, 3.904], [13.985, 8.794, 1.847], [6.57, 11.212, 11.181], [12.875, 0.014, 4.552]], "Te": [[3.259, 10.055, 5.564], [9.771, 6.181, 1.415], [0.712, 8.052, 4.188], [6.33, 13.345, 4.957], [7.427, 11.924, 13.546], [6.99, 9.618, 2.818], [0.069, 5.756, 7.868], [6.206, 5.473, 5.969], [4.009, 10.819, 11.407], [11.08, 12.21, 12.839], [3.612, 6.409, 5.421], [13.97, 6.796, 0.183], [6.156, 2.337, 8.763], [9.514, 5.878, 11.691], [11.525, 9.922, 2.224], [9.912, 0.559, 6.802], [12.17, 2.433, 11.142], [6.337, 5.106, 2.156], [2.1, 2.648, 9.68], [12.573, 13.348, 8.678], [0.542, 0.332, 2.59], [12.784, 9.15, 8.389], [11.074, 11.106, 9.413], [2.689, 6.748, 8.028], [7.931, 9.323, 9.955], [2.867, 13.695, 3.796], [6.896, 13.14, 9.421], [1.237, 10.71, 0.785], [10.966, 4.717, 7.727], [10.775, 2.936, 3.704], [5.621, 8.433, 8.68], [4.771, 1.243, 0.857], [12.121, 14.026, 0.383], [5.499, 4.353, 12.267], [4.638, 2.65, 3.866], [4.893, 0.426, 12.405], [1.017, 9.93, 9.488], [8.305, 2.755, 6.071], [6.062, 5.187, 8.719], [5.341, 10.854, 7.19], [9.975, 13.261, 2.694], [10.965, 8.306, 12.182], [13.799, 1.529, 6.63], [9.47, 6.782, 4.609], [2.603, 7.255, 12.151], [13.052, 6.038, 4.375], [1.174, 3.366, 5.326], [8.738, 2.146, 0.03], [9.87, 7.224, 7.387], [13.79, 6.134, 10.668], [3.76, 9.821, 1.455], [13.62, 11.734, 5.338], [2.578, 13.492, 8.076], [0.849, 13.413, 12.076], [3.613, 2.495, 6.493], [12.562, 3.071, 1.612], [9.521, 10.659, 6.113], [6.588, 7.731, 13.237], [1.452, 3.146, 13.612], [9.099, 0.036, 10.713], [13.142, 10.391, 12.67], [8.301, 2.684, 10.575], [3.671, 5.744, 1.792]]}}, "structure_relaxed_by_dft": {"cubic_cell_side_angstrom": 14.202, "positions_angstrom": {"Ga": [[11.432, 4.821, 10.421], [2.693, 1.352, 11.445], [12.309, 5.982, 2.302], [10.077, 8.678, 0.795], [4.236, 8.916, 13.405], [6.892, 1.345, 4.252], [0.337, 3.461, 10.799], [6.502, 3.46, 0.23]], "Ge": [[3.397, 5.12, 13.159], [7.791, 9.634, 0.748], [9.034, 13.087, 5.313], [8.887, 1.689, 2.785], [0.715, 12.603, 9.432], [1.979, 11.917, 5.887], [9.37, 9.605, 4.005], [14.151, 8.906, 1.498], [6.847, 11.254, 11.668], [12.998, 13.592, 4.057]], "Te": [[3.465, 9.698, 5.673], [9.687, 6.334, 1.94], [1.33, 8.008, 3.546], [6.563, 13.009, 4.541], [7.515, 12.069, 14.032], [6.42, 9.439, 2.931], [13.962, 5.816, 7.68], [5.931, 6.019, 5.789], [4.274, 10.901, 11.591], [11.219, 12.065, 13.334], [3.112, 5.551, 5.634], [13.691, 6.662, 0.231], [5.923, 1.85, 9.497], [9.749, 5.641, 12.244], [11.777, 9.996, 2.3], [9.453, 0.601, 7.232], [12.186, 2.346, 10.628], [6.156, 5.678, 1.801], [2.305, 2.653, 9.217], [12.452, 13.281, 8.714], [0.148, 13.891, 1.815], [12.795, 8.899, 8.271], [11.382, 10.924, 9.582], [2.596, 6.302, 8.25], [7.809, 8.826, 11.04], [2.829, 13.451, 3.892], [7.768, 12.622, 9.643], [1.137, 10.606, 14.113], [10.721, 5.089, 7.903], [10.245, 3.346, 4.299], [5.095, 8.687, 9.42], [4.787, 1.576, 0.846], [12.259, 0.259, 0.107], [5.69, 4.539, 12.148], [4.827, 2.738, 3.481], [5.15, 0.639, 11.918], [1.216, 10.052, 9.156], [7.766, 2.663, 6.378], [6.11, 6.01, 8.493], [5.653, 10.35, 7.241], [10.343, 13.519, 3.018], [10.656, 8.259, 12.385], [13.33, 1.307, 5.82], [9.619, 7.136, 4.908], [2.678, 7.316, 11.99], [13.093, 7.069, 4.581], [0.457, 2.937, 4.117], [8.943, 2.417, 0.285], [9.931, 7.746, 7.859], [13.844, 6.03, 10.503], [3.88, 9.918, 1.61], [13.665, 11.329, 5.276], [2.496, 13.702, 7.823], [1.006, 13.626, 11.82], [3.119, 1.511, 5.505], [12.36, 3.341, 2.406], [9.909, 10.849, 6.271], [6.681, 7.63, 13.508], [1.584, 3.146, 13.169], [9.334, 14.171, 11.222], [13.295, 10.656, 12.089], [8.421, 2.532, 10.335], [3.398, 5.722, 1.517]]}}, "run_times": ["a learned potential's quench at 0.5 K/ps in LAMMPS, 4 melts to a run, 4 runs (400 atoms): 4,289 to 4,392 s each on 4 vCPUs (Intel Xeon).", "a learned potential's quench of 6 small cells in LAMMPS (81 atoms): 210 s on 4 vCPUs (AMD EPYC).", "r²SCAN-D3 relaxation, 6 runs (79 to 81 atoms): 322 to 779 s each on 16 vCPUs (AMD EPYC, Intel Xeon).", "r²SCAN-D3 single point, 6 runs (79 to 81 atoms): 10 to 23 s each on 16 vCPUs (AMD EPYC, Intel Xeon).", "HSE06 single point, 6 runs (79 to 81 atoms): 27 to 74 s each on 16 vCPUs (AMD EPYC, Intel Xeon)."]}